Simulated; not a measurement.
{"material": "Pn-3m SiC₂N₄(100) on R3m Ga₃PO₇(11-20)", "family": "junctions of semiconductors and insulators", "design": {"substrate": "Ga3PO7", "film": "SiC2N4", "fit": 1}, "method": "One abrupt interface between two stoichiometric slabs in vacuum, at 0 K, with the film strained to the substrate. Indices are on the axes of each space group's standard setting. Each crystal was relaxed beforehand in r²SCAN+rVV10 in VASP. The learned potential PET-MAD ranked its faces and endings, and with D3 chose the arrangement, and but for magnetic metals and some other magnets set the film's thinning and inner displacements and each slab's far face, which DFT holds as they are. r²SCAN+rVV10 in our DFT code (PAW, 480 eV, dipole correction) relaxed up to 6 Å on each side of the interface, and the same atoms of each slab alone, for up to three pairs of endings. The values are those of the pair with the highest work of separation less the cost of its two cuts, which is the potential's less what the bare slabs gain in DFT. That pair's bare substrate is then looked up in a table, made once beforehand, of the slabs that this library's calculations relaxed for the same cut of that face. The lowest in the same cell and on the same k-mesh is taken, unless one on another mesh, or in a smaller cell that tiles this one, is clearly lower. Any with more paired anions is passed over. The table's slab is run as it stands, in this cell and on this k-mesh, and here it's 0.26 J/m² lower than the search's own. So the work of separation, the substrate's bare levels and the dipole are that slab's. The field that carries the joined cell's band edges to the interface is still fitted with the search's own slab. That pair's bare film is then compared, by its shape, with a table, made once beforehand, of the substrates that this library's calculations relaxed for the same cut of its face. Here the most like of them lies clearly above the lowest in a cell that tiles this one, of those with no more paired anions. So the film is also started from that lowest slab, strained to fit, and relaxed and run in the same way as the search's. It ends 0.36 J/m² lower, so the work of separation, the film's bare levels and the dipole are that film's. The field that carries the film's band edges to the interface in the joined cell is still fitted with the search's own film. Band edges are those of the unstrained bulk crystals in HSE06, plus any spin–orbit shift, lined up by the atoms' potentials in each slab's middle, and followed to the interface along any field there. The spin–orbit shifts of Ga₃PO₇ are from r²SCAN in VASP.", "check_against_measurements": {"summary": "The valence offsets were compared with published measurements on 103 pairs, whatever face was measured, and the conduction offsets on 40, many of them derived from measured gaps. They were 0.91 and 0.93 eV off (root mean square). Half of the valence offsets were within 0.38 eV, but 19 missed by over 1 eV, and the worst by 3.9 eV. Sorted afterwards, those with a face that is said to be made neutral by a partly filled plane, or with a warning of a field, did no better than predicting no change, and those with a gap of over 6 eV were about 1.2 eV off. The work and the dipole are unchecked. About a fifth of the library was added after this comparison: most of its magnets, ordered alloys and semimetals, every crystal of over 24 atoms, and those with Pr, Nd or a noble gas.", "properties": {"valence offset": {"bar": "missed, with a mean error in a change of 0.92 eV, against a bar of 0.35 and 1.76 for predicting no change", "least_change_taken_as_resolved": "0.95 eV"}, "conduction offset": {"bar": "missed, with a mean error in a change of 0.70 eV, against a bar of 0.35 and 1.42 for predicting no change", "least_change_taken_as_resolved": "0.95 eV"}}}, "warnings": ["Nothing tests how far the two crystals would react in time, or whether this interface could be grown. Other faces, endings or oxygen contents can give very different values."], "caution": "Some of these results are doubtful; see the notes after them.", "substrate": {"formula": "Ga3PO7", "space_group": "R3m", "lattice_lengths_A": [7.89, 7.89, 6.735], "face": "(11-20)", "cells_in_the_ending": 1, "outer_planes_before_relaxing": "GaO₂, GaPO₃ at 1.5 Å, GaO₂ at 3.0 Å", "on_the_relaxed_bare_face": "each element's outermost atom lies at a depth of 0.0 Å for O, 0.4 Å for Ga and 1.7 Å for P", "hse06_gap_eV": 5.47, "r2scan_rvv10_gap_without_spin_orbit_coupling_eV": 4.2, "spin_orbit_coupling_included": true, "bare_ionisation_energy_eV": 8.56, "bare_electron_affinity_eV": 3.09}, "film": {"formula": "SiC2N4", "space_group": "Pn-3m", "lattice_lengths_A": [6.639, 6.639, 6.639], "face": "(100)", "cells_in_the_ending": 1, "outer_planes_before_relaxing": "N, C at 0.7 Å, N at 1.4 Å, Si at 2.4 Å (the cut goes through a plane of N₂, and leaves it partly filled, with N)", "on_the_relaxed_bare_face": "each element's outermost atom lies at a depth of 0.0 Å for N, 0.0 Å for C and 1.2 Å for Si", "note": "The lattice lengths are the unstrained crystal's, and the bare levels the strained film's.", "hse06_gap_eV": 5.56, "r2scan_rvv10_gap_without_spin_orbit_coupling_eV": 4.79, "spin_orbit_coupling_included": false, "bare_ionisation_energy_eV": null, "bare_electron_affinity_eV": null}, "fit": "2 cells of SiC₂N₄(100) on 3 of Ga₃PO₇(11-20), with [010] along [0001], in 92.0 Å² and 249 atoms; the film is strained by +2.9% and +1.4% in the plane and −3.3% along its normal", "values": {"valence_offset_eV": 0.31, "conduction_offset_eV": 0.4, "work_of_separation_J_per_m2": null, "shortest_distance_across_A": 1.66, "interface_dipole_eV": null, "alignment": "staggered (type II), with the lower conduction edge in Ga₃PO₇ and the higher valence edge in SiC₂N₄"}, "standard_errors": {}, "definitions": {"valence_offset_eV": "The film's valence edge less the substrate's.", "conduction_offset_eV": "The film's conduction edge less the substrate's.", "work_of_separation_J_per_m2": "The energy to part the interface into two relaxed slabs, with the film still strained.", "shortest_distance_across_A": "The shortest distance between an atom of the substrate and one of the film.", "interface_dipole_eV": "How far joining raises the film's levels against the substrate's, from where a common vacuum level puts them."}, "search": ["Ga₃PO₇ ends, before relaxing and in one cell of its face, in GaO₂, GaPO₃ at 1.5 Å, GaO₂ at 3.0 Å", "SiC₂N₄ ends, before relaxing and in one cell of its face, in N, C at 0.7 Å, N at 1.4 Å, Si at 2.4 Å (the cut goes through a plane of N₂, and leaves it partly filled, with N)"], "other_endings": [], "bonding": "shortest distance across 1.66 Å (Si–O, the film's atom first); contacts within 1.17 times their covalent radii and 0.7 Å of both atoms' shortest: Si–O 1.1 per nm² at 1.66 Å, N–Ga 2.2 per nm² at 1.82–1.83 Å", "structure": {"cell_A": [[2.977, 6.041, 0.0], [-12.258, 6.041, 0.0], [0.0, 0.0, 51.2]], "symbols": "Ga O O Ga P O O O O O Ga Ga O O Ga P O O O O O Ga Ga O O Ga P O O O O O Ga Ga O O Ga P O O O O O Ga Ga O O Ga P O O O O O Ga Ga O O Ga P O O O O O Ga Ga O O Ga P O O O O O Ga Ga O O Ga P O O O O O Ga Ga O O Ga P O O O O O Ga Ga O O Ga P O O O O O Ga Ga O O Ga P O O O O O Ga Ga O O Ga P O O O O O Ga Ga O O Ga P O O O O O Ga Ga O O Ga P O O O O O Ga Ga O O Ga P O O O O O Ga N C N Si N N C C N N Si N N C C N N Si N N C C N N Si N N C C N N Si N N C C N N Si N C N N C N Si N N C C N N Si N N C C N N Si N N C C N N Si N N C C N N Si N N C C N N Si N C N", "substrate_atoms": 165, "positions_from_the_learned_potential_A": [[-3.1, 6.85, 6.99], [-9.01, 11.63, 6.51], [-4.65, 8.21, 6.83], [-7.78, 11.24, 7.84], [-5.75, 8.66, 7.84], [-6.83, 7.55, 8.13], [-4.12, 6.18, 8.35], [-6.6, 9.81, 7.28], [-5.17, 8.91, 9.23], [-8.72, 11.11, 9.52], [-2.86, 6.41, 9.75], [-6.94, 3.46, 10.51], [-7.8, 8.06, 10.61], [-9.08, 5.5, 10.87], [-6.63, 8.28, 12.08], [-9.98, 5.5, 12.08], [-7.7, 10.13, 12.08], [-5.01, 9.2, 12.08], [-6.04, 6.51, 12.08], [-9.15, 5.54, 13.34], [-7.76, 8.05, 13.58], [-6.92, 3.42, 13.62], [-2.9, 6.44, 14.48], [-8.82, 11.07, 14.52], [-5.13, 8.56, 14.76], [-10.66, 5.26, 16.02], [-5.96, 8.52, 16.02], [-6.65, 7.11, 16.02], [-3.96, 6.18, 16.02], [-7.09, 9.53, 16.02], [-5.13, 8.56, 17.29], [-8.82, 11.07, 17.52], [-2.9, 6.44, 17.56], [-6.92, 3.42, 18.43], [-7.76, 8.05, 18.47], [-9.15, 5.54, 18.7], [-6.63, 8.28, 19.97], [-9.98, 5.5, 19.97], [-7.7, 10.13, 19.97], [-5.01, 9.2, 19.97], [-6.04, 6.51, 19.97], [-9.12, 5.44, 21.18], [-7.93, 7.93, 21.23], [-3.91, 9.43, 21.52], [-2.92, 6.42, 22.42], [-8.87, 11.24, 22.31], [-4.97, 8.35, 22.61], [-7.65, 11.17, 23.73], [-6.08, 8.68, 23.62], [-6.87, 7.3, 23.68], [-4.02, 6.03, 23.99], [-7.11, 9.61, 22.94], [-5.69, 9.14, 24.97], [-8.51, 10.98, 25.3], [-2.85, 6.58, 25.26], [-8.18, 6.85, 6.99], [-1.83, 5.59, 6.51], [-9.73, 8.21, 6.83], [-0.6, 5.2, 7.84], [-10.83, 8.66, 7.84], [0.35, 1.51, 8.13], [-9.2, 6.18, 8.35], [0.58, 3.77, 7.28], [-10.25, 8.91, 9.23], [-1.54, 5.07, 9.52], [-7.94, 6.41, 9.75], [-9.04, 9.5, 10.51], [-0.62, 2.02, 10.61], [1.08, 5.5, 10.87], [0.55, 2.24, 12.08], [0.17, 5.5, 12.08], [-0.52, 4.09, 12.08], [-10.09, 9.2, 12.08], [-11.12, 6.51, 12.08], [1.0, 5.54, 13.34], [-0.58, 2.01, 13.58], [-9.02, 9.46, 13.62], [-7.97, 6.44, 14.48], [-1.64, 5.03, 14.52], [-10.2, 8.56, 14.76], [-0.51, 5.26, 16.02], [1.22, 2.48, 16.02], [0.53, 1.07, 16.02], [-9.04, 6.18, 16.02], [0.09, 3.49, 16.02], [-10.2, 8.56, 17.29], [-1.64, 5.03, 17.52], [-7.97, 6.44, 17.56], [-9.02, 9.46, 18.43], [-0.58, 2.01, 18.47], [1.0, 5.54, 18.7], [0.55, 2.24, 19.97], [0.17, 5.5, 19.97], [-0.52, 4.09, 19.97], [-10.09, 9.2, 19.97], [-11.12, 6.51, 19.97], [0.95, 5.56, 21.26], [-0.6, 2.08, 21.52], [-8.96, 9.49, 21.53], [-7.92, 6.38, 22.2], [-1.57, 4.95, 22.68], [-10.07, 8.82, 22.9], [-0.33, 5.1, 24.1], [-10.67, 8.55, 24.27], [0.58, 1.32, 24.06], [-9.09, 6.08, 23.65], [0.73, 3.68, 24.81], [-9.57, 8.14, 25.32], [-1.47, 5.37, 25.81], [-8.19, 6.82, 25.04], [-1.0, 0.81, 6.99], [-6.91, 5.59, 6.51], [-2.55, 2.17, 6.83], [-5.68, 5.2, 7.84], [-3.65, 2.62, 7.84], [-1.75, 7.55, 8.13], [0.96, 6.18, 8.35], [-4.5, 3.77, 7.28], [-3.07, 2.86, 9.23], [-6.62, 5.07, 9.52], [2.22, 6.41, 9.75], [-1.86, 3.46, 10.51], [-2.73, 8.06, 10.61], [-4.0, 5.5, 10.87], [-4.53, 2.24, 12.08], [-4.91, 5.5, 12.08], [-5.6, 4.09, 12.08], [-2.91, 3.16, 12.08], [-0.96, 6.51, 12.08], [-4.07, 5.54, 13.34], [-2.69, 8.05, 13.58], [-1.84, 3.42, 13.62], [-0.79, 0.4, 14.48], [-6.71, 5.03, 14.52], [-3.02, 2.52, 14.76], [-5.58, 5.26, 16.02], [-3.86, 2.48, 16.02], [-1.57, 7.11, 16.02], [1.12, 6.18, 16.02], [-4.99, 3.49, 16.02], [-3.02, 2.52, 17.29], [-6.71, 5.03, 17.52], [-0.79, 0.4, 17.56], [-1.84, 3.42, 18.43], [-2.69, 8.05, 18.47], [-4.07, 5.54, 18.7], [-4.53, 2.24, 19.97], [-4.91, 5.5, 19.97], [-5.6, 4.09, 19.97], [-2.91, 3.16, 19.97], [-0.96, 6.51, 19.97], [-4.02, 5.52, 21.22], [-2.68, 8.0, 21.44], [-1.93, 3.43, 21.57], [-0.87, 0.46, 22.34], [-6.7, 4.99, 22.49], [-3.27, 2.72, 22.65], [-5.82, 5.25, 24.19], [-3.93, 2.65, 24.05], [-1.64, 7.19, 23.95], [1.16, 6.22, 23.95], [-5.22, 3.5, 24.14], [-3.01, 2.74, 25.2], [-6.85, 5.78, 25.69], [-0.43, 0.22, 25.25], [-8.46, 7.44, 44.69], [-9.22, 7.66, 43.83], [-10.11, 7.99, 42.93], [-10.96, 7.0, 42.0], [-10.73, 5.38, 41.82], [-0.03, 1.52, 41.14], [-7.94, 10.36, 41.26], [-0.55, 2.62, 41.02], [-8.13, 9.31, 40.74], [-1.15, 3.64, 40.87], [-7.67, 7.96, 39.84], [-9.03, 7.47, 38.98], [-0.15, 5.34, 39.0], [-9.94, 7.16, 38.26], [0.74, 5.65, 38.26], [-10.85, 6.84, 37.53], [1.63, 5.97, 37.52], [0.04, 0.36, 36.64], [-8.75, 11.15, 35.69], [-0.46, 1.65, 35.69], [-8.46, 10.18, 35.05], [-0.75, 2.63, 35.05], [-8.18, 9.2, 34.41], [-1.04, 3.6, 34.41], [-7.66, 7.92, 33.46], [-9.03, 7.47, 32.56], [-0.15, 5.34, 32.58], [-9.94, 7.16, 31.84], [0.74, 5.65, 31.84], [-10.85, 6.84, 31.11], [1.63, 5.97, 31.1], [-0.02, 0.55, 30.26], [-8.87, 11.39, 29.11], [-0.45, 2.01, 29.57], [-8.44, 10.33, 28.83], [-0.56, 2.86, 28.71], [-8.07, 9.18, 28.59], [-0.64, 3.71, 27.87], [-6.9, 8.1, 28.25], [-0.04, 6.43, 27.89], [1.0, 6.7, 27.3], [-0.92, 0.98, 26.83], [-2.33, 4.42, 44.69], [-3.1, 4.64, 43.83], [-3.98, 4.97, 42.93], [-4.83, 3.98, 42.0], [-4.6, 2.36, 41.82], [-6.15, 4.54, 41.14], [-1.81, 7.34, 41.26], [-6.68, 5.64, 41.02], [-2.0, 6.29, 40.74], [-7.27, 6.66, 40.87], [-1.54, 4.94, 39.84], [-2.9, 4.45, 38.98], [-6.28, 8.36, 39.0], [-3.81, 4.14, 38.26], [-5.39, 8.68, 38.26], [-4.72, 3.82, 37.53], [-4.49, 8.99, 37.52], [-6.09, 3.38, 36.64], [-2.62, 8.13, 35.69], [-6.59, 4.67, 35.69], [-2.33, 7.16, 35.05], [-6.88, 5.65, 35.05], [-2.05, 6.18, 34.41], [-7.17, 6.63, 34.41], [-1.53, 4.9, 33.46], [-2.9, 4.45, 32.56], [-6.28, 8.36, 32.58], [-3.81, 4.14, 31.84], [-5.39, 8.68, 31.84], [-4.72, 3.82, 31.11], [-4.49, 8.99, 31.1], [-6.02, 3.18, 30.27], [-2.66, 7.74, 29.59], [-6.37, 4.38, 29.07], [-2.6, 6.72, 28.97], [-6.81, 5.47, 28.86], [-2.56, 5.66, 28.36], [-7.33, 6.58, 28.68], [-1.16, 5.24, 27.44], [-5.46, 8.58, 27.71], [-4.51, 8.1, 27.05], [-3.52, 7.75, 26.52]], "relaxed_positions_A": [[-3.1, 6.85, 6.99], [-9.01, 11.63, 6.51], [-4.65, 8.21, 6.83], [-7.78, 11.24, 7.84], [-5.75, 8.66, 7.84], [-6.83, 7.55, 8.13], [-4.12, 6.18, 8.35], [-6.6, 9.81, 7.28], [-5.17, 8.91, 9.23], [-8.72, 11.11, 9.52], [-2.86, 6.41, 9.75], [-6.94, 3.46, 10.51], [-7.8, 8.06, 10.61], [-9.08, 5.5, 10.87], [-6.63, 8.28, 12.08], [-9.98, 5.5, 12.08], [-7.7, 10.13, 12.08], [-5.01, 9.2, 12.08], [-6.04, 6.51, 12.08], [-9.15, 5.54, 13.34], [-7.76, 8.05, 13.58], [-6.92, 3.42, 13.62], [-2.9, 6.44, 14.48], [-8.82, 11.07, 14.52], [-5.13, 8.56, 14.76], [-10.66, 5.26, 16.02], [-5.96, 8.52, 16.02], [-6.65, 7.11, 16.02], [-3.96, 6.18, 16.02], [-7.09, 9.53, 16.02], [-5.13, 8.56, 17.29], [-8.82, 11.07, 17.52], [-2.9, 6.44, 17.56], [-6.92, 3.42, 18.43], [-7.76, 8.05, 18.47], [-9.15, 5.54, 18.7], [-6.63, 8.28, 19.97], [-9.98, 5.5, 19.97], [-7.7, 10.13, 19.97], [-5.01, 9.2, 19.97], [-6.04, 6.51, 19.97], [-9.12, 5.46, 21.19], [-7.92, 7.94, 21.25], [-3.91, 9.43, 21.53], [-2.91, 6.43, 22.42], [-8.86, 11.23, 22.31], [-4.9, 8.39, 22.71], [-7.63, 11.16, 23.74], [-6.06, 8.67, 23.68], [-6.84, 7.29, 23.67], [-4.01, 6.03, 23.99], [-7.05, 9.6, 22.97], [-5.76, 9.07, 25.07], [-8.5, 10.99, 25.3], [-2.82, 6.59, 25.24], [-8.18, 6.85, 6.99], [-1.83, 5.59, 6.51], [-9.73, 8.21, 6.83], [-0.6, 5.2, 7.84], [-10.83, 8.66, 7.84], [0.35, 1.51, 8.13], [-9.2, 6.18, 8.35], [0.58, 3.77, 7.28], [-10.25, 8.91, 9.23], [-1.54, 5.07, 9.52], [-7.94, 6.41, 9.75], [-9.04, 9.5, 10.51], [-0.62, 2.02, 10.61], [1.08, 5.5, 10.87], [0.55, 2.24, 12.08], [0.17, 5.5, 12.08], [-0.52, 4.09, 12.08], [-10.09, 9.2, 12.08], [-11.12, 6.51, 12.08], [1.0, 5.54, 13.34], [-0.58, 2.01, 13.58], [-9.02, 9.46, 13.62], [-7.97, 6.44, 14.48], [-1.64, 5.03, 14.52], [-10.2, 8.56, 14.76], [-0.51, 5.26, 16.02], [1.22, 2.48, 16.02], [0.53, 1.07, 16.02], [-9.04, 6.18, 16.02], [0.09, 3.49, 16.02], [-10.2, 8.56, 17.29], [-1.64, 5.03, 17.52], [-7.97, 6.44, 17.56], [-9.02, 9.46, 18.43], [-0.58, 2.01, 18.47], [1.0, 5.54, 18.7], [0.55, 2.24, 19.97], [0.17, 5.5, 19.97], [-0.52, 4.09, 19.97], [-10.09, 9.2, 19.97], [-11.12, 6.51, 19.97], [0.97, 5.55, 21.25], [-0.59, 2.09, 21.52], [-8.97, 9.5, 21.51], [-7.91, 6.38, 22.2], [-1.56, 4.96, 22.65], [-10.07, 8.8, 22.88], [-0.32, 5.12, 24.07], [-10.66, 8.55, 24.25], [0.58, 1.34, 24.06], [-9.08, 6.09, 23.66], [0.75, 3.7, 24.77], [-9.57, 8.14, 25.31], [-1.47, 5.36, 25.78], [-8.17, 6.84, 25.03], [-1.0, 0.81, 6.99], [-6.91, 5.59, 6.51], [-2.55, 2.17, 6.83], [-5.68, 5.2, 7.84], [-3.65, 2.62, 7.84], [-1.75, 7.55, 8.13], [0.96, 6.18, 8.35], [-4.5, 3.77, 7.28], [-3.07, 2.86, 9.23], [-6.62, 5.07, 9.52], [2.22, 6.41, 9.75], [-1.86, 3.46, 10.51], [-2.73, 8.06, 10.61], [-4.0, 5.5, 10.87], [-4.53, 2.24, 12.08], [-4.91, 5.5, 12.08], [-5.6, 4.09, 12.08], [-2.91, 3.16, 12.08], [-0.96, 6.51, 12.08], [-4.07, 5.54, 13.34], [-2.69, 8.05, 13.58], [-1.84, 3.42, 13.62], [-0.79, 0.4, 14.48], [-6.71, 5.03, 14.52], [-3.02, 2.52, 14.76], [-5.58, 5.26, 16.02], [-3.86, 2.48, 16.02], [-1.57, 7.11, 16.02], [1.12, 6.18, 16.02], [-4.99, 3.49, 16.02], [-3.02, 2.52, 17.29], [-6.71, 5.03, 17.52], [-0.79, 0.4, 17.56], [-1.84, 3.42, 18.43], [-2.69, 8.05, 18.47], [-4.07, 5.54, 18.7], [-4.53, 2.24, 19.97], [-4.91, 5.5, 19.97], [-5.6, 4.09, 19.97], [-2.91, 3.16, 19.97], [-0.96, 6.51, 19.97], [-4.03, 5.53, 21.22], [-2.67, 8.0, 21.45], [-1.92, 3.44, 21.56], [-0.84, 0.46, 22.33], [-6.69, 4.99, 22.48], [-3.25, 2.73, 22.65], [-5.8, 5.27, 24.16], [-3.91, 2.66, 24.04], [-1.62, 7.2, 23.95], [1.16, 6.23, 23.93], [-5.2, 3.51, 24.13], [-3.01, 2.76, 25.2], [-6.84, 5.78, 25.68], [-0.42, 0.21, 25.22], [-8.41, 7.4, 44.65], [-9.18, 7.62, 43.79], [-10.06, 7.95, 42.89], [-10.91, 6.97, 41.96], [-10.68, 5.35, 41.78], [0.02, 1.48, 41.1], [-7.89, 10.33, 41.22], [-0.5, 2.58, 40.98], [-8.08, 9.27, 40.7], [-1.1, 3.6, 40.83], [-7.62, 7.92, 39.8], [-8.98, 7.43, 38.94], [-0.1, 5.3, 38.97], [-9.89, 7.12, 38.22], [0.79, 5.62, 38.22], [-10.8, 6.8, 37.49], [1.68, 5.93, 37.48], [0.09, 0.32, 36.6], [-8.7, 11.12, 35.65], [-0.41, 1.61, 35.65], [-8.41, 10.14, 35.01], [-0.7, 2.59, 35.01], [-8.13, 9.17, 34.37], [-0.99, 3.57, 34.37], [-7.61, 7.88, 33.42], [-8.98, 7.43, 32.52], [-0.1, 5.3, 32.54], [-9.89, 7.12, 31.8], [0.79, 5.62, 31.8], [-10.8, 6.8, 31.07], [1.68, 5.93, 31.06], [0.03, 0.51, 30.2], [-8.84, 11.37, 29.07], [-0.39, 1.98, 29.54], [-8.4, 10.3, 28.79], [-0.55, 2.82, 28.68], [-8.0, 9.17, 28.53], [-0.72, 3.65, 27.84], [-6.86, 8.06, 28.18], [-0.03, 6.34, 27.91], [1.0, 6.63, 27.32], [-0.93, 0.91, 26.83], [-2.28, 4.38, 44.65], [-3.05, 4.6, 43.79], [-3.93, 4.93, 42.89], [-4.79, 3.95, 41.96], [-4.55, 2.33, 41.78], [-6.11, 4.5, 41.1], [-1.76, 7.31, 41.22], [-6.63, 5.6, 40.98], [-1.95, 6.25, 40.7], [-7.23, 6.62, 40.83], [-1.49, 4.9, 39.8], [-2.85, 4.41, 38.94], [-6.23, 8.32, 38.97], [-3.76, 4.1, 38.22], [-5.34, 8.64, 38.22], [-4.67, 3.78, 37.49], [-4.45, 8.95, 37.48], [-6.04, 3.35, 36.6], [-2.57, 8.09, 35.65], [-6.54, 4.64, 35.65], [-2.28, 7.12, 35.01], [-6.83, 5.61, 35.01], [-2.0, 6.15, 34.37], [-7.12, 6.59, 34.37], [-1.49, 4.86, 33.42], [-2.85, 4.41, 32.52], [-6.23, 8.32, 32.54], [-3.76, 4.1, 31.8], [-5.34, 8.64, 31.8], [-4.67, 3.78, 31.07], [-4.45, 8.95, 31.06], [-5.98, 3.16, 30.21], [-2.6, 7.71, 29.58], [-6.33, 4.36, 29.04], [-2.59, 6.69, 28.94], [-6.78, 5.44, 28.81], [-2.59, 5.64, 28.31], [-7.3, 6.54, 28.62], [-1.18, 5.21, 27.41], [-5.35, 8.49, 27.8], [-4.43, 8.1, 27.06], [-3.45, 7.78, 26.49]], "largest_force_eV_per_A": 0.062}, "notes_on_the_results": {"warnings": ["Alone, the slab of SiC₂N₄ has states deep in its gap, as a face that isn't fully reconstructed does. Its bare levels, the dipole and the work may therefore be far from a real surface's, and so may the line-up where the crystals hardly bond.", "The joined cell has rearranged, moving an atom of N in SiC₂N₄ by 2.4 Å, and another search could end elsewhere.", "Alone, the slab of Ga₃PO₇ has rearranged, moving an atom of Ga by 1.8 Å. Its bare levels are that slab's, and the work is measured against it.", "Alone, the slab of SiC₂N₄ has rearranged, moving an atom of N by 3.3 Å. Its bare levels are that slab's, and the work is measured against it.", "The joined cell is the search's own, and wasn't started again from the lower bare slabs, so it may not be the lowest. A lower one would have a higher work, and could have another line-up and dipole.", "The comparison with measurements had each search's own bare slabs and joined cell, so it doesn't test a work that is found this way."], "why_null": "Values of bare_ionisation_energy_eV, bare_electron_affinity_eV, work_of_separation_J_per_m2 and interface_dipole_eV that aren't known to be sound are left out."}, "run_times": ["structure search with the learned potential PET-MAD and D3 (249 atoms): 2,235 s on 16 vCPUs (AMD EPYC).", "r²SCAN+rVV10 potentials and edges of a bulk crystal in our DFT code, 2 runs (11 to 14 atoms): 5 to 20 s each on 16 vCPUs (AMD EPYC).", "HSE06 band edges of a bulk crystal in our DFT code, 2 runs (11 to 14 atoms): 7 to 11 s each on 16 vCPUs (AMD EPYC).", "r²SCAN+rVV10 relaxation of a slab in our DFT code, 3 runs (84 to 249 atoms): 104 to 861 s each on 16 vCPUs (AMD EPYC).", "r²SCAN+rVV10 single point of a slab in our DFT code, 3 runs (84 to 249 atoms): 32 to 238 s each on 16 vCPUs (AMD EPYC, Intel Xeon).", "r²SCAN+rVV10 single point of the table's slab in our DFT code (165 atoms): 261 s on 16 vCPUs (Intel Xeon).", "r²SCAN+rVV10 relaxation of the film that starts from the table's slab in our DFT code (84 atoms): 316 s on 16 vCPUs (Intel Xeon).", "r²SCAN+rVV10 single point of the film that starts from the table's slab in our DFT code (84 atoms): 64 s on 16 vCPUs (Intel Xeon).", "HSE06 band edges of Ga₃PO₇, at listed points and over the zone, in our DFT code (11 atoms): 16 s on 16 vCPUs (AMD EPYC).", "HSE06 band edges of SiC₂N₄, at listed points and over the zone, in our DFT code (14 atoms): 13 s on 16 vCPUs (AMD EPYC)."]}